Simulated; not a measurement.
{"material": "amorphous Ge₃₂Si₇Se₆₁", "family": "chalcogenide glasses", "design": {"Ge": 32, "As": 0, "Sb": 0, "Si": 7, "Ga": 0, "chalcogens": {"Se": 100}}, "nominal_atomic_percent": {"Ge": 32, "Si": 7, "Se": 61.0}, "method": "One small cell of this glass, which a learned potential quenched from the melt. r²SCAN-D3 in the DFT code relaxed the atoms without spin, in a cell whose volume the potential had set, and HSE06 was run on the result. A gap lies between a cell's highest filled and lowest empty levels at Γ. The gap without tail states leaves about four orbitals per hundred atoms out of each band. The formation energy is from the elements' crystals, with no correction. The quench is many orders of magnitude faster than any real melt's, and the glass has no hydrogen or pores, so a deposited film may be denser or lighter. This composition may crystallise or unmix when it is really melted. In tests r²SCAN-D3 lowered the potential's resting cells by 20 to 75 meV/atom, so the potential's structures are approximate.", "check_against_measurements": "None of these values has been checked against measurements.", "atoms_in_the_cell": {"Ge": 26, "Se": 49, "Si": 5}, "shows_crystalline_order": false, "formation_energy_ev_per_atom": -0.215, "r2scan_gap_ev": 0.906, "r2scan_gap_without_tail_states_ev": 1.668, "hse06_gap_ev": 1.27, "hse06_gap_without_tail_states_ev": 2.194, "relaxation": {"converged": true, "steps": 12, "energy_change_ev": -1.446, "largest_force_left_ev_per_angstrom": 0.038}, "structure_from_the_learned_potential": {"cubic_cell_side_angstrom": 13.313, "positions_angstrom": {"Ge": [[2.445, 9.057, 0.373], [8.552, 4.083, 6.321], [1.133, 5.791, 1.339], [5.061, 8.53, 9.852], [12.486, 9.302, 10.134], [3.762, 13.193, 1.771], [6.066, 5.712, 11.228], [6.24, 5.118, 0.943], [12.931, 6.169, 11.418], [0.74, 12.723, 2.244], [7.242, 6.341, 6.528], [11.315, 10.146, 6.948], [11.086, 4.117, 5.766], [11.415, 2.185, 11.071], [7.937, 1.787, 11.411], [7.556, 8.827, 7.603], [4.269, 11.617, 8.617], [6.142, 13.288, 9.089], [12.465, 6.443, 4.113], [1.173, 4.52, 6.303], [7.422, 3.106, 9.362], [8.658, 8.923, 4.451], [12.063, 10.115, 4.007], [11.247, 0.294, 0.857], [8.891, 2.535, 0.296], [3.633, 3.401, 2.855]], "Se": [[2.486, 6.73, 12.929], [3.341, 2.691, 5.209], [7.892, 5.42, 9.744], [8.193, 9.818, 2.146], [3.995, 9.882, 11.584], [12.256, 6.119, 0.488], [2.051, 12.088, 9.374], [4.355, 9.336, 7.773], [4.25, 12.782, 6.492], [0.169, 1.407, 10.249], [4.697, 5.513, 2.712], [7.379, 8.836, 10.039], [11.34, 4.245, 9.81], [1.353, 6.967, 3.415], [12.36, 6.155, 6.517], [4.206, 6.352, 9.948], [8.947, 2.242, 7.789], [7.603, 11.442, 7.442], [1.634, 4.535, 8.725], [8.361, 4.402, 1.708], [7.041, 12.887, 4.084], [5.437, 3.768, 12.429], [11.469, 11.172, 9.06], [11.564, 4.374, 3.431], [5.17, 2.713, 8.452], [1.93, 0.023, 0.265], [11.011, 7.656, 10.825], [6.932, 2.957, 4.937], [10.948, 8.116, 3.244], [6.522, 7.156, 13.053], [0.37, 10.152, 12.103], [10.489, 11.504, 5.135], [12.385, 0.853, 2.976], [2.568, 12.614, 3.732], [9.861, 0.455, 10.774], [9.951, 8.207, 7.276], [7.731, 6.664, 4.186], [13.016, 10.609, 1.915], [8.917, 0.588, 1.615], [5.237, 11.435, 1.072], [5.415, 9.831, 4.593], [5.139, 1.798, 1.91], [0.095, 9.644, 5.882], [4.873, 5.809, 6.409], [1.558, 3.45, 1.689], [11.377, 2.819, 0.063], [1.175, 8.468, 9.129], [12.84, 2.476, 6.648], [6.283, 0.077, 11.509]], "Si": [[6.094, 11.689, 5.744], [5.203, 3.57, 6.267], [1.982, 10.121, 10.48], [13.159, 3.173, 8.852], [6.469, 11.0, 2.931]]}}, "structure_relaxed_by_dft": {"cubic_cell_side_angstrom": 13.313, "positions_angstrom": {"Ge": [[2.423, 9.326, 0.348], [8.448, 3.989, 6.392], [1.293, 5.884, 1.443], [4.994, 8.587, 9.887], [12.432, 9.45, 10.283], [3.686, 13.122, 2.068], [6.013, 5.607, 11.212], [6.218, 4.993, 0.873], [13.089, 6.334, 11.421], [0.648, 12.825, 2.396], [7.505, 6.392, 6.579], [11.293, 10.145, 7.046], [10.849, 4.091, 5.574], [11.267, 2.255, 10.912], [7.71, 1.559, 11.386], [7.534, 8.969, 7.656], [4.398, 11.732, 8.47], [6.348, 13.134, 9.167], [12.288, 6.477, 4.044], [0.89, 4.241, 5.841], [7.23, 2.885, 9.308], [8.685, 8.808, 4.34], [12.218, 10.107, 4.148], [11.256, 0.181, 0.579], [8.714, 2.323, 0.222], [3.729, 3.413, 2.862]], "Se": [[2.802, 6.966, 13.286], [3.323, 2.819, 5.192], [7.874, 5.138, 9.848], [8.046, 9.565, 1.922], [3.887, 10.084, 11.55], [12.471, 6.16, 0.487], [2.179, 12.36, 9.144], [4.195, 9.39, 7.826], [4.529, 12.92, 6.382], [0.11, 1.565, 10.232], [4.897, 5.448, 2.798], [7.272, 8.882, 10.19], [11.345, 4.369, 9.727], [1.279, 6.93, 3.601], [12.037, 6.072, 6.367], [4.136, 6.419, 10.031], [8.937, 2.164, 7.847], [7.836, 11.596, 7.549], [1.612, 4.399, 8.244], [8.227, 4.068, 1.729], [7.334, 12.751, 4.023], [5.254, 3.687, 12.426], [11.595, 11.314, 9.078], [11.606, 4.331, 3.307], [4.979, 2.901, 8.44], [1.953, 13.311, 0.447], [11.06, 7.777, 11.071], [6.867, 2.858, 4.979], [11.009, 8.265, 3.116], [6.721, 6.992, 12.997], [0.315, 10.733, 11.965], [10.777, 11.632, 5.241], [12.098, 0.8, 2.854], [2.354, 12.817, 4.014], [9.764, 0.497, 10.613], [9.934, 8.3, 7.469], [8.088, 6.458, 4.198], [13.164, 10.608, 2.067], [8.894, 0.264, 1.301], [5.022, 11.294, 1.347], [5.709, 9.763, 4.804], [5.136, 1.673, 2.04], [0.083, 9.371, 6.066], [5.055, 5.958, 6.343], [1.733, 3.529, 1.574], [11.129, 2.774, 13.231], [1.138, 8.632, 9.266], [12.44, 2.362, 6.604], [6.472, 12.878, 11.6]], "Si": [[6.358, 11.751, 5.791], [5.202, 3.737, 6.26], [1.936, 10.49, 10.362], [13.088, 3.231, 8.699], [6.587, 10.858, 2.972]]}}, "run_times": ["a learned potential's quench at 0.5 K/ps in LAMMPS, 4 melts to a run, 4 runs (400 atoms): 4,837 to 4,864 s each on 4 vCPUs (AMD EPYC).", "a learned potential's quench of 6 small cells in LAMMPS (82 atoms): 174 s on 4 vCPUs (AMD EPYC).", "r²SCAN-D3 relaxation, 6 runs (79 to 82 atoms): 107 to 469 s each on 16 vCPUs (AMD EPYC, Intel Xeon).", "r²SCAN-D3 single point, 6 runs (79 to 82 atoms): 13 to 22 s each on 16 vCPUs (AMD EPYC, Intel Xeon).", "HSE06 single point, 6 runs (79 to 82 atoms): 36 to 48 s each on 16 vCPUs (AMD EPYC, Intel Xeon)."]}